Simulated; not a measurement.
{"reaction": "HfF3I + HI → HfF2I2 + HF", "what": "Protolysis in the gas: the I of HI takes the place of F on Hf, and that leaves with its H.", "about": "One reaction of two uncharged molecules in the gas. The first is a precursor for atomic layer or chemical vapour deposition, a fragment of one or the product of its earlier exchanges, and the other a co-reactant, etchant, by-product or radical that it may meet. Such reactions run where doses overlap, and are only analogues of those on a surface. The reaction was listed by rule, so the same pair may react faster in another way, and its molecules may never have been made. Each is taken as a monomer, though some, such as BH3 and many of Al's, dimerise. Formulas show which atoms are joined, and no multiple bonds.", "method": {"program": "PySCF 2.15.1, in Gaussian basis sets with density fitting. Elements beyond Kr have scalar-relativistic core potentials, and lighter ones no relativity.", "search": "The learned potential OrbMol-v2 searched each molecule's shapes, conformers and spins. It sought the path from random guesses with the bonds half made, and by drawing the free molecules together, and followed each saddle down on both sides. Isomers of one complex are taken to interconvert freely.", "structures": "The lowest few forms of each molecule and the lowest path's saddles were relaxed in ωB97X-D3(BJ), in def2-TZVP with def2-SVP on C and H. So were that path's intermediates, and the reactants' complex and the deepest one where the potential binds them by over 34 kJ/mol, in one whole spin. That functional also gave the harmonic vibrations (by finite differences), the dipoles, the Mayer bond orders and the Hirshfeld charges, whose free atoms are spherical, spin-restricted Hartree–Fock ones.", "energies": "Single points on those structures in def2-TZVPD, with no counterpoise correction. ωB97M-V is the main method, and each molecule has the spin that is lowest in it. Open shells are unrestricted, and so is a singlet saddle, pair's complex or molecule with a partly filled d shell, where ωB97X-D3(BJ) finds that lower. Those states were tested for stability only in that functional, from which the others start. The d⁰ molecules of Cr, Ru and Os were tested too, unless a doubt says otherwise, but are taken as open shells only where all four functionals prefer that by 8 kJ/mol or more, since exact exchange favours it. Other singlet molecules are restricted and untested. r²SCAN has no exact exchange, and usually puts barriers too low. Spin–orbit coupling is left out, but for the levels of free O, OH and halogen atoms, which are from separate first-order PBE0 runs in our DFT code.", "CCSD(T)": "On restricted Hartree–Fock orbitals with a frozen core, in def2-TZVPP, plus MP2's change on going to def2-QZVPP. It isn't extrapolated to a complete basis. Transition metals' outer s and p shells, and the d shells of Ga to Br and In to I, are correlated in these valence bases with no counterpoise correction, which overbinds their saddles and complexes (by up to 26 kJ/mol, or 39%, in a few tests in MP2).", "thermal_terms": "Ideal gases at 1 bar, of rigid rotors with unscaled harmonic vibrations, each in one conformer. The entropy of modes under about 100 cm⁻¹ is damped by Grimme's formula. All the methods share these terms.", "rates": "Transition-state theory from the free reactants over each saddle, with Eckart's tunnelling. That is in series with their meeting, as hard spheres 5 Å across, and with the products' parting, by detailed balance with such a meeting (or for a single product, with its falling apart at kT/h). They're forward rates, in the limit of high pressure, with any complex in a steady state. An error of 10 kJ/mol changes one eightfold at 300 °C. The shared entropies' error can be tenfold too, and isn't in the spread."}, "known_errors": ["Against measurements on small molecules, ωB97M-V missed three of our five marks. Its reaction enthalpies are off by 7 kJ/mol on average (8%) in 27 cases with no transition metal, which passed, and by 20 (24%) in 14 with one, which missed. Its 16 rates of abstraction are off threefold on average, which passed. Its 12 other rates are off twentyfold, and their changes between like cases by 106%, which missed. The worst are its only two of transition metals: Ti(NMe2)4 with NH3 is ten million times too slow, for no known reason, and Fe(CO)4 with H2, which changes spin, 20,000 times too fast. Its 20 activation energies are off by 7 kJ/mol (42%), which missed. In that order CCSD(T), which lacks that Ti case, is off by 6%, 16%, elevenfold, eightfold and 21%. Four more cases have no calculated rate. Nearly all the rates are of silanes and germanes, and none is of Mo, W, Ru, Rh or Ir, nor of an exchange between centres, a silylation, an addition to an oxo or a transfer of O.", "In 47 random cases with a rate, most of them small, a separate search from other random starts gave one over ten times higher in 1 (2%), by 300,000 times, and over ten times lower in 2.", "DFT refines only the potential's lowest saddle for a stage, unless that fails. "], "molecules": {"HfF3I": {"spin": "singlet", "reacting_bonds": ["Hf–F 1.89 Å, order 1.01"], "charges_e": ["Hf +0.89"], "dipole_D": 0.33, "symmetry_number": 3}, "HI": {"spin": "singlet", "reacting_bonds": ["H–I 1.61 Å, order 0.99"], "dipole_D": 0.51, "symmetry_number": 1}, "HfF2I2": {"spin": "singlet", "reacting_bonds": ["Hf–I 2.66 Å, order 1.16"], "charges_e": ["Hf +0.72"], "dipole_D": 0.47, "symmetry_number": 2}, "HF": {"spin": "singlet", "reacting_bonds": ["H–F 0.93 Å, order 0.97"], "dipole_D": 1.9, "symmetry_number": 1}}, "reaction_enthalpy_at_298_K_kJ_mol": {"ωB97M-V": 43.4, "PW6B95-D3(BJ)": 36.0, "PBE0-D3(BJ)": 32.3, "r²SCAN-D4": 43.3, "CCSD(T)": 34.5, "range": "11.1 kJ/mol, 29% of their mean size", "signs": "agree"}, "of_which_zero_point_kJ_mol": 6.8, "reaction_entropy_at_298_K_J_mol_K": -4.4, "ωB97M-V_reaction_free_energy_at_1_bar_kJ_mol": {"100 °C": 45.3, "200 °C": 46.2, "300 °C": 47.1, "400 °C": 48.0}, "paths": [{"whole_spin": "singlet", "tries": 192, "path": "The lowest found. A lower one may exist.", "stages": [{"saddle_between": "the reactants' complex and the products' complex, by descents in DFT", "imaginary_mode_cm-1": "648i", "enthalpy_over_the_free_reactants_at_298_K_kJ_mol": {"ωB97M-V": 34.5, "PW6B95-D3(BJ)": 31.7, "PBE0-D3(BJ)": 24.1, "r²SCAN-D4": 20.5, "CCSD(T)": 30.7, "range": "14.0 kJ/mol, 49% of their mean size", "signs": "agree"}, "of_which_zero_point_kJ_mol": -0.3, "entropy_at_298_K_J_mol_K": -139.8, "parting": ["Hf–F 2.07 Å, order 0.60", "H–I 1.79 Å, order 0.63"], "forming": ["Hf–I 2.98 Å, order 0.51", "H–F 1.28 Å, order 0.30"], "charge_on_the_first_reactants_atoms_e": -0.09, "structure_Å": "Hf 0.00 0.00 0.00; F 0.15 -1.86 -0.32; F 0.18 1.56 -1.35; F 1.77 0.33 0.56; I -1.45 0.50 2.18; I -2.27 0.04 -1.92; H -0.92 1.23 -1.90"}], "lowest_complexes_found": [{"what": "the products' complex", "enthalpy_over_the_free_reactants_at_298_K_kJ_mol": {"ωB97M-V": 7.3, "PW6B95-D3(BJ)": 4.4, "PBE0-D3(BJ)": 1.4, "r²SCAN-D4": 6.0, "range": "5.9 kJ/mol, of values near zero", "signs": "too near zero to tell"}, "entropy_at_298_K_J_mol_K": -125.0, "parting": ["Hf–F 2.43 Å, order 0.22", "H–I 2.55 Å, order 0.09"], "forming": ["Hf–I 2.73 Å, order 0.94", "H–F 0.95 Å, order 0.87"], "charge_on_the_first_reactants_atoms_e": -0.07}]}], "rates": {"°C": [100, 200, 300, 400], "log10_rate_constant_cm3_per_molecule_and_s": {"ωB97M-V": [-18.6, -17.5, -16.7, -16.1], "PW6B95-D3(BJ)": [-18.3, -17.2, -16.5, -16.0], "PBE0-D3(BJ)": [-17.2, -16.3, -15.8, -15.3], "r²SCAN-D4": [-16.7, -15.9, -15.4, -15.1], "CCSD(T)": [-18.1, -17.1, -16.4, -15.9], "range": [1.9, 1.6, 1.3, 1.0]}, "ωB97M-V_log10_chance_per_collision": [-9.0, -7.9, -7.1, -6.6], "ωB97M-V_limited_at_300_°C_by": "a saddle", "ωB97M-V_tunnelling_factor_at_the_highest_saddle": [1.0, 1.0, 1.0, 1.0]}, "run_times": ["search over shapes, conformers and spins, with the learned potential OrbMol-v2, 4 runs (2 to 5 atoms): 7 to 20 s each on 4 vCPUs (AMD EPYC, Intel Xeon).", "ωB97X-D3(BJ) relaxations and vibrations, and single points in four functionals, in PySCF, 2 runs (5 atoms): 246 to 304 s each on 8 vCPUs (AMD EPYC).", "ωB97X-D3(BJ) relaxations and vibrations, and single points in four functionals, in PySCF, 2 runs (2 atoms): 10 to 11 s each on 4 vCPUs (AMD EPYC).", "search for a reaction's path, with the learned potential OrbMol-v2, 2 runs (7 atoms): 93 to 261 s each on 16 vCPUs (AMD EPYC).", "ωB97X-D3(BJ) saddle search and vibrations, and single points in four functionals, in PySCF (7 atoms): 1,281 s on 8 vCPUs (AMD EPYC).", "ωB97X-D3(BJ) relaxation of a complex, its vibrations, and single points in four functionals, in PySCF (7 atoms): 349 s on 8 vCPUs (AMD EPYC).", "CCSD(T) in a triple-zeta basis, and MP2 in that and a quadruple-zeta one, in PySCF (7 atoms): 1,502 s on 16 vCPUs (AMD EPYC).", "CCSD(T) in a triple-zeta basis, and MP2 in that and a quadruple-zeta one, in PySCF, 2 runs (5 atoms): 326 to 661 s each on 8 vCPUs (Intel Xeon).", "CCSD(T) in a triple-zeta basis, and MP2 in that and a quadruple-zeta one, in PySCF, 2 runs (2 atoms): 4 to 5 s each on 4 vCPUs (AMD EPYC)."]}